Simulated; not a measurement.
{"reaction": "Ni(acac)2 + SiH3N(CH3)2 → Ni(N(CH3)2)(acac) + SiH3OC(CH3)(CHC(CH3)(O))", "what": "Exchange of ligands in the gas: acac on Ni changes places with N(CH3)2 on the Si of SiH3N(CH3)2.", "abbreviations": {"acac": "acetylacetonate, C5H7O2"}, "about": "One reaction of two uncharged molecules in the gas. The first is a precursor for atomic layer or chemical vapour deposition, a fragment of one or the product of its earlier exchanges, and the other a co-reactant, etchant, by-product or radical that it may meet. Such reactions run where doses overlap, and are only analogues of those on a surface. The reaction was listed by rule, so the same pair may react faster in another way, and its molecules may never have been made. Each is taken as a monomer, though some, such as BH3 and many of Al's, dimerise. Formulas show which atoms are joined, and no multiple bonds.", "method": {"program": "PySCF 2.15.1, in Gaussian basis sets with density fitting. Elements beyond Kr have scalar-relativistic core potentials, and lighter ones no relativity.", "search": "The learned potential OrbMol-v2 searched each molecule's shapes, conformers and spins. It sought the path from random guesses with the bonds half made, and by drawing the free molecules together, and followed each saddle down on both sides. Isomers of one complex are taken to interconvert freely.", "structures": "The lowest few forms of each molecule and the lowest path's saddles were relaxed in ωB97X-D3(BJ), in def2-TZVP with def2-SVP on C and H. So were that path's intermediates, and the reactants' complex and the deepest one where the potential binds them by over 34 kJ/mol, in one whole spin. That functional also gave the harmonic vibrations (by finite differences), the dipoles, the Mayer bond orders and the Hirshfeld charges, whose free atoms are spherical, spin-restricted Hartree–Fock ones.", "energies": "Single points on those structures in def2-TZVPD, with no counterpoise correction. ωB97M-V is the main method, and each molecule has the spin that is lowest in it. Open shells are unrestricted, and so is a singlet saddle, pair's complex or molecule with a partly filled d shell, where ωB97X-D3(BJ) finds that lower. Those states were tested for stability only in that functional, from which the others start. The d⁰ molecules of Cr, Ru and Os were tested too, unless a doubt says otherwise, but are taken as open shells only where all four functionals prefer that by 8 kJ/mol or more, since exact exchange favours it. Other singlet molecules are restricted and untested. r²SCAN has no exact exchange, and usually puts barriers too low. Spin–orbit coupling is left out, but for the levels of free O, OH and halogen atoms, which are from separate first-order PBE0 runs in our DFT code.", "thermal_terms": "Ideal gases at 1 bar, of rigid rotors with unscaled harmonic vibrations, each in one conformer. The entropy of modes under about 100 cm⁻¹ is damped by Grimme's formula. All the methods share these terms.", "rates": "Transition-state theory from the free reactants over each saddle, with Eckart's tunnelling. That is in series with their meeting, as hard spheres 5 Å across, and with the products' parting, by detailed balance with such a meeting (or for a single product, with its falling apart at kT/h). They're forward rates, in the limit of high pressure, with any complex in a steady state. An error of 10 kJ/mol changes one eightfold at 300 °C. The shared entropies' error can be tenfold too, and isn't in the spread."}, "known_errors": ["Against measurements on small molecules, ωB97M-V missed three of our five marks. Its reaction enthalpies are off by 7 kJ/mol on average (8%) in 27 cases with no transition metal, which passed, and by 20 (24%) in 14 with one, which missed. Its 16 rates of abstraction are off threefold on average, which passed. Its 12 other rates are off twentyfold, and their changes between like cases by 106%, which missed. The worst are its only two of transition metals: Ti(NMe2)4 with NH3 is ten million times too slow, for no known reason, and Fe(CO)4 with H2, which changes spin, 20,000 times too fast. Its 20 activation energies are off by 7 kJ/mol (42%), which missed. In that order CCSD(T), which lacks that Ti case, is off by 6%, 16%, elevenfold, eightfold and 21%. Four more cases have no calculated rate. Nearly all the rates are of silanes and germanes, and none is of Mo, W, Ru, Rh or Ir, nor of an exchange between centres, a silylation, an addition to an oxo or a transfer of O.", "In 47 random cases with a rate, most of them small, a separate search from other random starts gave one over ten times higher in 1 (2%), by 300,000 times, and over ten times lower in 2.", "DFT refines only the potential's lowest saddle for a stage, unless that fails. "], "molecules": {"Ni(acac)2": {"spin": "triplet", "other_spins_over_it_kJ_mol": {"singlet": {"ωB97M-V": 2.5, "PW6B95-D3(BJ)": -3.7, "PBE0-D3(BJ)": 3.9, "r²SCAN-D4": -16.6}}, "reacting_bonds": ["Ni–O 1.93 Å, order 0.53; summed over that group's 2 donor atoms, 1.03"], "charges_e": ["Ni +0.42"], "dipole_D": 0.79, "symmetry_number": 2}, "SiH3N(CH3)2": {"spin": "singlet", "reacting_bonds": ["Si–N 1.72 Å, order 1.11"], "charges_e": ["Si +0.34"], "dipole_D": 1.06, "symmetry_number": 1}, "Ni(N(CH3)2)(acac)": {"spin": "triplet", "other_spins_over_it_kJ_mol": {"singlet, as one determinant that mixes spins (⟨S²⟩ is 0.52 in ωB97M-V), so the pure spin's gap can be twice this": {"ωB97M-V": 32.3, "PW6B95-D3(BJ)": 29.1, "PBE0-D3(BJ)": 32.7, "r²SCAN-D4": 22.3}}, "reacting_bonds": ["Ni–N 1.79 Å, order 1.06"], "charges_e": ["Ni +0.32"], "dipole_D": 1.13, "symmetry_number": 1}, "SiH3OC(CH3)(CHC(CH3)(O))": {"spin": "singlet", "reacting_bonds": ["Si–O 1.70 Å, order 0.90; summed over that group's 2 donor atoms, 1.13"], "charges_e": ["Si +0.35"], "dipole_D": 3.84, "symmetry_number": 1}}, "reaction_enthalpy_at_298_K_kJ_mol": {"ωB97M-V": 121.3, "PW6B95-D3(BJ)": 112.5, "PBE0-D3(BJ)": 117.0, "r²SCAN-D4": 105.4, "range": "15.9 kJ/mol, 14% of their mean size", "signs": "agree"}, "of_which_zero_point_kJ_mol": 0.7, "reaction_entropy_at_298_K_J_mol_K": 6.6, "ωB97M-V_reaction_free_energy_at_1_bar_kJ_mol": {"100 °C": 118.9, "200 °C": 118.3, "300 °C": 117.7, "400 °C": 117.1}, "paths": [{"whole_spin": "triplet", "tries": 312, "path": "The lowest found. A lower one may exist.", "stages": [{"saddle_between": "the reactants' complex and an intermediate with both the old and the new bonds, by descents on the potential, whose saddle is like this one", "imaginary_mode_cm-1": "44i", "enthalpy_over_the_free_reactants_at_298_K_kJ_mol": {"ωB97M-V": 38.5, "PW6B95-D3(BJ)": 42.7, "PBE0-D3(BJ)": 47.0, "r²SCAN-D4": 45.5, "range": "8.5 kJ/mol, 20% of their mean size", "signs": "agree"}, "of_which_zero_point_kJ_mol": 8.1, "entropy_at_298_K_J_mol_K": -227.1, "parting": ["Ni–O 2.01 Å, order 0.40; summed over that group's 2 donor atoms, 0.44", "Si–N 1.99 Å, order 0.65"], "forming": ["Ni–N 1.99 Å, order 0.55", "Si–O 1.77 Å, order 0.72"], "charge_on_the_first_reactants_atoms_e": 0.16, "spin_on_them": 1.95, "structure_Å": "Ni 0.00 0.00 0.00; C -2.11 -0.72 3.58; H -2.63 -1.60 3.96; H -1.24 -0.49 4.22; H -2.78 0.15 3.61; C -1.63 -0.90 2.16; O -1.01 0.09 1.66; C -1.89 -2.11 1.49; H -2.42 -2.89 2.03; C -1.62 -2.33 0.12; C -2.06 -3.62 -0.53; H -1.16 -4.15 -0.88; H -2.67 -3.39 -1.41; H -2.63 -4.27 0.15; O -1.03 -1.52 -0.65; C 1.46 -3.24 -2.92; H 2.14 -2.92 -3.73; H 1.65 -4.28 -2.66; H 0.44 -3.13 -3.31; C 1.62 -2.35 -1.72; O 1.54 -1.06 -1.86; C 1.88 -2.88 -0.48; H 2.08 -3.95 -0.41; C 1.92 -2.13 0.74; C 2.41 -2.84 1.99; H 1.53 -3.17 2.56; H 3.04 -3.71 1.76; H 2.97 -2.12 2.61; O 1.53 -0.95 0.89; C -0.03 2.40 -1.62; H 0.35 2.96 -2.49; H -1.07 2.11 -1.83; H -0.02 3.08 -0.75; N 0.80 1.21 -1.36; C 2.16 1.64 -1.01; H 2.15 2.29 -0.11; H 2.78 0.76 -0.80; H 2.61 2.21 -1.84; Si 0.80 0.08 -3.00; H -0.69 0.23 -3.04; H 0.92 -0.92 -4.13; H 1.62 1.16 -3.65"}, {"no_barrier": "On the potential the free products can fall together into an intermediate with both the old and the new bonds with no barrier. ωB97X-D3(BJ) single points at 19 places on that approach, from -18 to -136 kJ/mol over those molecules in their lowest spins, show none over 4 kJ/mol, though one between two of them wouldn't show, and that functional and basis tend to bind more than ωB97M-V does."}], "lowest_complexes_found": [{"what": "the reactants' complex", "enthalpy_over_the_free_reactants_at_298_K_kJ_mol": {"ωB97M-V": -83.0, "PW6B95-D3(BJ)": -71.1, "PBE0-D3(BJ)": -68.5, "r²SCAN-D4": -75.6, "range": "14.5 kJ/mol, 19% of their mean size", "signs": "agree"}, "entropy_at_298_K_J_mol_K": -199.5, "parting": ["Ni–O 2.00 Å, order 0.47; summed over that group's 2 donor atoms, 0.94", "Si–N 1.77 Å, order 0.92"], "forming": ["Ni–N 2.11 Å, order 0.39", "Si–O 2.95 Å, order 0.04"], "charge_on_the_first_reactants_atoms_e": -0.14, "spin_on_them": 1.93}, {"what": "an intermediate with both the old and the new bonds", "enthalpy_over_the_free_reactants_at_298_K_kJ_mol": {"ωB97M-V": -15.3, "PW6B95-D3(BJ)": -20.2, "PBE0-D3(BJ)": -13.2, "r²SCAN-D4": -22.5, "range": "9.3 kJ/mol, 52% of their mean size", "signs": "agree"}, "entropy_at_298_K_J_mol_K": -216.5, "parting": ["Ni–O 2.17 Å, order 0.17", "Si–N 1.86 Å, order 0.68"], "forming": ["Ni–N 2.03 Å, order 0.46", "Si–O 1.86 Å, order 0.62; summed over that group's 2 donor atoms, 1.06"], "other_bonds_between_the_two": ["Ni–Si 2.55 Å, order 0.27", "Ni–H 1.68 Å, order 0.46"], "charge_on_the_first_reactants_atoms_e": 0.13, "spin_on_them": 1.8}]}], "rates": {"°C": [100, 200, 300, 400], "log10_rate_constant_cm3_per_molecule_and_s": {"ωB97M-V": [-26.3, -22.8, -21.5, -20.8], "PW6B95-D3(BJ)": [-25.1, -22.8, -21.8, -21.1], "PBE0-D3(BJ)": [-25.7, -23.3, -22.2, -21.4], "r²SCAN-D4": [-24.7, -23.1, -22.1, -21.3], "range": [1.6, 0.5, 0.7, 0.6]}, "ωB97M-V_log10_chance_per_collision": [-16.7, -13.3, -12.0, -11.4], "ωB97M-V_limited_at_300_°C_by": "a saddle", "ωB97M-V_tunnelling_factor_at_the_highest_saddle": [1.0, 1.0, 1.0, 1.0]}, "doubts": ["Some of these results are doubtful; see the notes after them."], "notes_on_the_results": {"doubts": ["Ni(acac)2 is lower as a singlet in PW6B95-D3(BJ) (4 kJ/mol) and r²SCAN-D4 (17 kJ/mol), but every method's values are for the triplet.", "Only one of the two searches found the lowest saddle, and it found no other near it. So this pair's saddles are easily missed, and a far lower one may exist."]}, "run_times": ["search over shapes, conformers and spins, with the learned potential OrbMol-v2 (29 atoms): 203 s on 16 vCPUs (AMD EPYC).", "ωB97X-D3(BJ) relaxations and vibrations, and single points in four functionals, in PySCF, 2 runs (24 to 29 atoms): 7,262 to 9,470 s each on 16 vCPUs (AMD EPYC).", "search over shapes, conformers and spins, with the learned potential OrbMol-v2, 3 runs (13 to 24 atoms): 20 to 182 s each on 4 vCPUs (AMD EPYC).", "ωB97X-D3(BJ) relaxations and vibrations, and single points in four functionals, in PySCF (13 atoms): 245 s on 4 vCPUs (AMD EPYC).", "ωB97X-D3(BJ) relaxations and vibrations, and single points in four functionals, in PySCF (18 atoms): 952 s on 8 vCPUs (AMD EPYC).", "search for a reaction's path, with the learned potential OrbMol-v2, 2 runs (42 atoms): 2,313 to 8,811 s each on 16 vCPUs (AMD EPYC).", "ωB97X-D3(BJ) saddle search and vibrations, and single points in four functionals, in PySCF (42 atoms): 25,101 s on 32 vCPUs (AMD EPYC).", "ωB97X-D3(BJ) single points along a path, in PySCF (42 atoms): 13,053 s on 32 vCPUs (AMD EPYC).", "ωB97X-D3(BJ) relaxation of a complex, its vibrations, and single points in four functionals, in PySCF, 2 runs (42 atoms): 16,457 to 22,043 s each on 32 vCPUs (AMD EPYC, Intel Xeon)."]}